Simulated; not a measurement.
{"property": "nucleation of a metal on a surface: a small cluster, flat against heaped", "metal": "Mo", "atoms": 3, "substrate": "Si(111), with one CH₃ on each top Si atom", "series": ["Mo clusters on Si(111), with one CH₃ on each top Si atom, by the number of atoms", "Clusters of 3 atoms on Si(111), with one CH₃ on each top Si atom, by the metal", "Clusters of 3 Mo atoms, by the substrate"], "slab": "The slab was cut from the bulk crystal, with 3 bilayers and an H-capped back. The lowest bilayer and its H are held. Its cell has 99 atoms. A cluster on top may be only metastable, and bindings can't be compared between metals here.", "method": "Plane-wave PAW DFT, with a dipole correction, a 2×2 k-mesh and 0.03 eV of Gaussian smearing, from which the energies are extrapolated to none. r²SCAN+rVV10 (cutoff 510 eV) chose the structures. PBEsol (510 eV) and rev-vdW-DF2 (510 eV) relaxed those again wherever they give a value, with no wider search. All are on r²SCAN+rVV10's lattice. In the DFT code each final energy had a search for lower electronic states with collinear spins, which doesn't try every magnetic order. There is no spin–orbit, zero-point or thermal term, and no vibrations were calculated. The free atom is in each method's lowest state, which needn't be the real atom's.", "search": "The learned potentials PET-MAD-S v1.6.0 and PET-OMat-S v1.0.0 (with D3) and a third one relaxed 434 random, grown and altered starts, some of them as deep as the lone adatom, and any that split or came within 4.3 Å of its periodic image was dropped. r²SCAN+rVV10 at 450 eV on a 1×1 k-mesh shifted off Γ began to relax 22 of their low structures, and went on with 13, of which 5 had the full settings. A potential also chose some of the relaxations' steps, but every structure here ends on DFT's own forces (at most 0.06 eV/Å, or 0.08 in the other relaxed methods).", "definitions": "A cluster is heaped if an atom sits on top of others, or stands over 1.2 Å above one and clearly further from the slab, so an upright one counts. Any other is called flat, and can be tilted, puckered or even three-dimensional. Either may be a saddle. One under which a bond of the slab has parted counts apart, as reacted. Reactions, alloying and defects weren't searched for. But for their difference, the energies are of the lower of flat and heaped, and a positive binding is a gain.", "known_errors": "This method missed our own marks against measurements. In r²SCAN+rVV10, dimers' binding on metals had a median error of 47% (0.09 eV; always guessing the measured median gives 34%), too strong in 6 of 14, with the right sign in 10 of 11 changes over 0.1 eV. Lone atoms' binding, nearly all on metals, had a median error of 26% (0.53 eV; always guessing the measured median gives 15%), too strong in 21 of 26, with the right sign in 48 of 62 changes over 0.1 eV. Whether the flat cluster of six is the lower gave the observed wetting in 50 of 59 pairs, and wrongly said 'wets' in 9 and 'does not wet' in 0, while guessing that metals alone are wetted gets 50. No nitride, silica or passivated face was among these. A search of twice the effort from another seed, on 25 random pairs of this sort, ended over 0.1 eV lower for 8 of 129 structures and as much higher for 1 (by at most 1.2 eV, or 11% of that one's binding against free atoms). It found 6 forms that the first hadn't, and missed 3. With a denser mesh (and a metal one layer thicker) or a wider sheet, the binding per atom of 12 clusters of four against free atoms moved by at most 0.09 eV (2%). Heaped less flat moved by at most 0.11 eV (10% of its mean size), but for one case whose new search missed the lowest heap, by 2.0 eV.", "doubts": ["Some of these results are doubtful; see the notes after them."], "note": "Its flat form's atoms differ in height by 1.0 Å, so that form isn't a level layer.", "reacted_over_the_lowest_intact_in_r²SCAN+rVV10_eV": -5.19, "structures_in_r²SCAN+rVV10": {"surface_cell_ang": [[11.53, 0.0], [-5.77, 9.99]], "flat": {"shape": "planar", "raised_atoms": 0, "distances_between_neighbours_ang": [2.16, 2.16, 2.42], "each_atom's_nearest_in_the_slab_ang": ["H 2.29, H 2.30, C 2.60", "H 3.14, H 3.52", "H 2.35"], "heights_over_the_clean_slab's_highest_atom_but_H_ang": [2.45, 3.46, 2.7], "largest_move_of_a_slab_atom_but_H_ang": 0.09, "bader_charge_e": 0.16, "atoms'_Hirshfeld_moments_muB": [1.1, 1.5, -0.8], "moment_of_the_cell_muB": 2.0, "highest_filled_and_lowest_empty_level_on_the_mesh_from_the_vacuum_eV": [-3.72, -3.55], "binding_within_the_cluster_lifted_off_and_frozen_eV": 4.1, "binding_of_that_frozen_cluster_to_the_slab_eV": 0.72, "distance_to_its_periodic_image_ang": 9.4, "atoms_from_its_middle_ang": ["Mo -1.14 -0.59 -0.42", "Mo 0.13 1.21 0.59", "Mo 1.00 -0.62 -0.17"], "nearest_slab_atoms_ang": ["H -1.56 0.27 -2.50", "H -1.33 -1.52 -2.51", "H 1.01 -0.88 -2.51", "C -1.95 -0.69 -2.88", "H -2.99 -0.82 -2.55", "H 2.41 0.24 -2.49", "C 2.04 -0.71 -2.88", "H 2.68 -1.52 -2.53", "H 0.64 1.86 -2.44"]}, "heaped": {"shape": "planar", "raised_atoms": 2, "distances_between_neighbours_ang": [2.1, 2.24, 2.46], "each_atom's_nearest_in_the_slab_ang": ["H 2.92", "H 2.23, H 2.27, H 2.29, H 2.30, H 2.47, C 2.69, C 2.84", "H 3.78"], "heights_over_the_clean_slab's_highest_atom_but_H_ang": [3.36, 1.69, 3.87], "largest_move_of_a_slab_atom_but_H_ang": 0.11, "bader_charge_e": 0.19, "atoms'_Hirshfeld_moments_muB": [1.1, 1.5, -0.9], "moment_of_the_cell_muB": 2.0, "highest_filled_and_lowest_empty_level_on_the_mesh_from_the_vacuum_eV": [-3.58, -3.36], "binding_within_the_cluster_lifted_off_and_frozen_eV": 4.11, "binding_of_that_frozen_cluster_to_the_slab_eV": 0.79, "distance_to_its_periodic_image_ang": 9.7, "atoms_from_its_middle_ang": ["Mo -1.23 -0.30 0.39", "Mo 0.55 -0.08 -1.29", "Mo 0.68 0.39 0.90"], "nearest_slab_atoms_ang": ["H 1.45 1.43 -2.65", "H -1.30 -0.48 -2.53", "H -0.38 1.56 -2.58", "H 1.41 -1.74 -2.64", "H 2.64 -0.41 -2.56", "C 0.55 1.97 -3.02", "H -0.78 -2.20 -2.59", "C 2.40 -1.40 -2.99", "C -1.49 -1.47 -3.00", "H 0.66 2.98 -2.61"]}, "reacted": {"shape": "planar", "distances_between_neighbours_ang": [2.4, 2.4, 3.31], "each_atom's_nearest_in_the_slab_ang": ["H 2.31, Si 2.40, Si 2.41, Si 2.46, Si 2.59, Si 2.72, Si 2.73", "Si 2.52, Si 2.55, Si 2.66, Si 2.67, Si 2.72", "H 2.31, Si 2.40, Si 2.41, Si 2.46, Si 2.59, Si 2.72, Si 2.73"], "heights_over_the_clean_slab's_highest_atom_but_H_ang": [-1.41, -2.48, -1.41], "slab_bonds_parted": {"Si–Si": 6}, "largest_move_of_a_slab_atom_but_H_ang": 3.31, "atoms'_Hirshfeld_moments_muB": [0.0, 0.0, 0.0], "moment_of_the_cell_muB": 0.0, "highest_filled_and_lowest_empty_level_on_the_mesh_from_the_vacuum_eV": [-3.11, -2.72], "distance_to_its_periodic_image_ang": 8.2, "atoms_from_its_middle_ang": ["Mo 1.65 0.46 0.36", "Mo 0.00 -0.91 -0.71", "Mo -1.65 0.46 0.36"], "nearest_slab_atoms_ang": ["H 2.89 1.13 2.19", "H -2.89 1.13 2.19", "Si 0.00 1.62 -0.94", "Si 0.00 -0.30 1.94", "Si 2.17 -1.94 0.44", "Si -2.17 -1.94 0.45", "Si 0.00 -0.66 -3.22", "Si -3.93 1.59 -0.14", "Si 3.93 1.59 -0.14", "Si -3.81 -0.68 -0.84", "Si 3.81 -0.68 -0.84", "Si -2.04 2.74 -1.08", "Si 2.04 2.74 -1.08", "C 3.81 1.60 1.77", "C -3.81 1.61 1.77", "H -1.29 3.48 1.82", "H 1.28 3.48 1.82"]}}, "lone_adatom": {"in_r²SCAN+rVV10": {"each_atom's_nearest_in_the_slab_ang": ["H 2.06, H 2.06, H 2.07, Si 2.42, Si 2.42, Si 2.42, C 2.55, C 2.55"], "heights_over_the_clean_slab's_highest_atom_but_H_ang": [-1.18], "largest_move_of_a_slab_atom_but_H_ang": 0.1, "atoms'_Hirshfeld_moments_muB": [0.0], "moment_of_the_cell_muB": 0.0, "highest_filled_and_lowest_empty_level_on_the_mesh_from_the_vacuum_eV": [-3.22, -2.55]}}, "free_atom's_unpaired_electrons": {"r²SCAN+rVV10": 6.0, "HSE06+D3(BJ)": 6.0}, "bulk_metal_cohesive_energy_eV": {"r²SCAN+rVV10": 5.99}, "clean_slab_in_r²SCAN+rVV10": {"band_edges_from_the_vacuum_on_a_3x3_mesh_through_Gamma_eV": [-3.96, -2.72]}, "other_runs": "Those of the lone adatom, the clean slab and the other references are in this pair's record of two atoms, and each smaller cluster's in its own.", "notes_on_the_results": {"doubts": ["The lone adatom lies 1.2 Å below the slab's highest atom but H, and so in the surface or a hollow of it.", "With 2 and 3 Mo a reacted structure lies lower in r²SCAN+rVV10, so the intact ones that the energies use are only metastable."]}, "run_times": ["relaxations with a learned potential, and not DFT, 4 runs (102 atoms): 1 to 14 s each on one shared H100.", "search for a cluster's structures on the learned potential PET-MAD-S v1.6.0 (102 atoms): 534 s on 8 vCPUs (Intel Xeon).", "search for a cluster's structures on the learned potential PET-OMat-S v1.0.0 (102 atoms): 1,132 s on 8 vCPUs (AMD EPYC).", "r²SCAN+rVV10 points of a first look at a cluster, in the DFT code, 8 runs (102 atoms): 180 to 404 s each on 8 vCPUs (AMD EPYC, Intel Xeon).", "r²SCAN+rVV10 points of a first look at a cluster (first steps chosen on PET-MAD-S v1.6.0, corrected to them), in the DFT code, 5 runs (102 atoms): 173 to 379 s each on 8 vCPUs (AMD EPYC).", "r²SCAN+rVV10 points of a first look at a cluster (first steps chosen on PET-OMat-S v1.0.0, corrected to them), in the DFT code, 8 runs (102 atoms): 247 to 704 s each on 8 vCPUs (AMD EPYC, Intel Xeon).", "r²SCAN+rVV10 points that relax a cluster, in the DFT code, 7 runs (102 atoms): 127 to 645 s each on 8 vCPUs (AMD EPYC).", "r²SCAN+rVV10 points that relax a cluster (first steps chosen on PET-MAD-S v1.6.0, corrected to them), in the DFT code, 2 runs (102 atoms): 111 to 264 s each on 8 vCPUs (AMD EPYC).", "r²SCAN+rVV10 points that relax a cluster (first steps chosen on PET-OMat-S v1.0.0, corrected to them), in the DFT code, 3 runs (102 atoms): 101 to 259 s each on 8 vCPUs (AMD EPYC).", "r²SCAN+rVV10 points that relax a cluster, with the search for lower states, in the DFT code, 3 runs (102 atoms): 447 to 765 s each on 16 vCPUs (AMD EPYC).", "r²SCAN+rVV10 points that relax a cluster, with the search for lower states (first steps chosen on PET-OMat-S v1.0.0, corrected to them), in the DFT code, 2 runs (102 atoms): 212 to 334 s each on 16 vCPUs (AMD EPYC).", "search for a cluster's structures at the lone adatom's depth, on the learned potential PET-MAD-S v1.6.0, 2 runs (102 atoms): 268 to 386 s each on 16 vCPUs (AMD EPYC).", "search for a cluster's structures at the lone adatom's depth, on the learned potential PET-OMat-S v1.0.0, 2 runs (102 atoms): 135 to 173 s each on 16 vCPUs (AMD EPYC, Intel Xeon).", "r²SCAN+rVV10 points of a first look at a cluster (first steps chosen on PET-OMat-S v1.0.0, corrected to them), in the DFT code (102 atoms): 43 s on one H100.", "r²SCAN+rVV10 points that relax a cluster (first steps chosen on PET-OMat-S v1.0.0, corrected to them), in the DFT code (102 atoms): 27 s on one H100.", "PBEsol points that relax a cluster, with the search for lower states, in the DFT code, 3 runs (102 atoms): 591 to 1,523 s each on 16 vCPUs (AMD EPYC, Intel Xeon).", "rev-vdW-DF2 points that relax a cluster, with the search for lower states, in the DFT code, 2 runs (102 atoms): 584 to 744 s each on 16 vCPUs (AMD EPYC).", "r²SCAN+rVV10 single points of a cluster lifted off its slab, with the search for lower states, in the DFT code, 2 runs (3 atoms): 129 to 348 s each on 8 vCPUs (Intel Xeon)."]}